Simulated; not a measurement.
{"material": "C2/c Nb₂O₅(111) on C2/c LuNbO₄(010)", "family": "junctions of semiconductors and insulators", "design": {"substrate": "LuNbO4", "film": "Nb2O5", "fit": 1}, "method": "One abrupt interface between two stoichiometric slabs in vacuum, at 0 K, with the film strained to the substrate. Indices are on the axes of each space group's standard setting. Each crystal was relaxed beforehand in r²SCAN+rVV10 in VASP. The learned potential PET-MAD ranked its faces and endings, and with D3 chose the arrangement, and but for magnetic metals and some other magnets set the film's thinning and inner displacements and each slab's far face, which DFT holds as they are. r²SCAN+rVV10 in our DFT code (PAW, 480 eV, dipole correction) relaxed up to 6 Å on each side of the interface, and the same atoms of each slab alone, for up to three pairs of endings. The values are those of the pair with the highest work of separation less the cost of its two cuts, which is the potential's less what the bare slabs gain in DFT. Band edges are those of the unstrained bulk crystals in HSE06, plus any spin–orbit shift from r²SCAN in VASP, lined up by the atoms' potentials in each slab's middle, and followed to the interface along any field there.", "check_against_measurements": {"summary": "The valence offsets were compared with published measurements on 103 pairs, whatever face was measured, and the conduction offsets on 40, many of them derived from measured gaps. They were 0.91 and 0.93 eV off (root mean square). Half of the valence offsets were within 0.38 eV, but 19 missed by over 1 eV, and the worst by 3.9 eV. Sorted afterwards, those with a face that is said to be made neutral by a partly filled plane, or with a warning of a field, did no better than predicting no change, and those with a gap of over 6 eV were about 1.2 eV off. The work and the dipole are unchecked. About a fifth of the library was added after this comparison: most of its magnets, ordered alloys and semimetals, every crystal of over 24 atoms, and those with Pr, Nd or a noble gas.", "properties": {"valence offset": {"bar": "missed, with a mean error in a change of 0.92 eV, against a bar of 0.35 and 1.76 for predicting no change", "least_change_taken_as_resolved": "0.95 eV"}, "conduction offset": {"bar": "missed, with a mean error in a change of 0.70 eV, against a bar of 0.35 and 1.42 for predicting no change", "least_change_taken_as_resolved": "0.95 eV"}}}, "known_limit": "Where our DFT code holds a lanthanide's 4f shell in the core, it uses pslibrary's PAW files with an added f projector. That projector was set by agreement with VASP, so a repeat in VASP isn't wholly independent. Our DFT code often warns that a k-mesh, which is shifted off Γ, lacks the crystal's symmetry. For 107 bulk crystals with that warning, the HSE06 gaps were within 0.1 eV of VASP's. Its effect on the slabs is untested.", "warnings": ["The 4f electrons of Lu are held in the core, as for a trivalent atom, by pslibrary's PAW files with an added f projector that was set by agreement with VASP.", "Nothing tests whether the two crystals would react, or whether this interface could be grown. Other faces, endings or oxygen contents can give very different values."], "substrate": {"formula": "LuNbO4", "space_group": "C2/c", "lattice_lengths_A": [6.954, 10.71, 5.019], "face": "(010)", "cells_in_the_ending": 1, "outer_planes_before_relaxing": "O₂, LuNb at 1.0 Å, O₂ at 1.9 Å, O₂ at 2.6 Å", "hse06_gap_eV": 5.2, "r2scan_rvv10_gap_without_spin_orbit_coupling_eV": 4.1, "spin_orbit_coupling_included": true, "bare_ionisation_energy_eV": 8.66, "bare_electron_affinity_eV": 3.46}, "film": {"formula": "Nb2O5", "space_group": "C2/c", "lattice_lengths_A": [12.77, 4.868, 5.545], "face": "(111)", "cells_in_the_ending": 1, "outer_planes_before_relaxing": "O₂, O₂ at 0.7 Å, Nb₂ at 0.9 Å, O₂ at 1.3 Å", "note": "The lattice lengths are the unstrained crystal's, and the bare levels the strained film's.", "hse06_gap_eV": 4.11, "r2scan_rvv10_gap_without_spin_orbit_coupling_eV": 3.09, "spin_orbit_coupling_included": true, "bare_ionisation_energy_eV": 8.29, "bare_electron_affinity_eV": 4.18}, "fit": "1 cell of Nb₂O₅(111) on 2 of LuNbO₄(010), with [1-10] along [100], in 51.7 Å² and 180 atoms; the film is strained by +2.7% and +0.0% in the plane and −1.2% along its normal", "values": {"valence_offset_eV": 0.78, "conduction_offset_eV": -0.32, "work_of_separation_J_per_m2": 0.88, "shortest_distance_across_A": 2.1, "interface_dipole_eV": 0.4, "alignment": "straddling (type I), with the lower conduction edge in Nb₂O₅ and the higher valence edge in Nb₂O₅"}, "standard_errors": {}, "definitions": {"valence_offset_eV": "The film's valence edge less the substrate's.", "conduction_offset_eV": "The film's conduction edge less the substrate's.", "work_of_separation_J_per_m2": "The energy to part the interface into two relaxed slabs, with the film still strained.", "shortest_distance_across_A": "The shortest distance between an atom of the substrate and one of the film.", "interface_dipole_eV": "How far joining raises the film's levels against the substrate's, from where a common vacuum level puts them."}, "search": ["the learned potential PET-MAD, with D3's dispersion, relaxed 32 placings, and has a work of separation of 0.87 J/m² for this one", "LuNbO₄ ends, before relaxing and in one cell of its face, in O₂, LuNb at 1.0 Å, O₂ at 1.9 Å, O₂ at 2.6 Å", "Nb₂O₅ ends, before relaxing and in one cell of its face, in O₂, O₂ at 0.7 Å, Nb₂ at 0.9 Å, O₂ at 1.3 Å"], "other_endings": [], "bonding": "shortest distance across 2.10 Å (Nb–O, the film's atom first); contacts within 1.17 times their covalent radii and 0.7 Å of both atoms' shortest: Nb–O 3.9 per nm² at 2.10–2.21 Å, O–Lu 3.9 per nm² at 2.23–2.43 Å", "structure": {"cell_A": [[-4.673, 5.151, 0.0], [-5.365, -5.151, 0.0], [0.0, 0.0, 56.0]], "symbols": "O O Lu Nb O O O O Nb Lu O O O O Lu Nb O O O O Nb Lu O O O O Lu Nb O O O O Nb Lu O O O O Lu Nb O O O O Nb Lu O O O O Lu Nb O O O O Nb Lu O O O O Lu Nb O O O O Nb Lu O O O O Lu Nb O O O O Nb Lu O O O O Lu Nb O O O O Nb Lu O O O O O O Nb Nb O O Nb Nb O O O O O O O O Nb Nb O O Nb Nb O O O O O O O O Nb Nb O O Nb Nb O O O O O O O O Nb Nb O O Nb Nb O O O O O O O O Nb Nb O O Nb Nb O O O O O O O O Nb Nb O O Nb Nb O O O O", "substrate_atoms": 96, "positions_from_the_learned_potential_A": [[-4.89, 4.06, 7.59], [-2.29, 1.11, 7.58], [-3.59, 2.58, 8.58], [-1.26, 0.01, 8.61], [-7.49, -1.24, 9.45], [-5.4, -3.9, 9.46], [-2.59, 1.31, 10.25], [-4.59, 3.85, 10.26], [-3.76, 0.0, 11.03], [-6.45, -2.57, 11.27], [-5.32, -4.29, 12.15], [-7.57, -0.86, 12.15], [-2.38, 1.71, 12.99], [-5.15, -1.71, 12.99], [-1.25, 0.0, 13.9], [-3.59, 2.58, 14.1], [-4.74, 1.28, 14.93], [-7.81, -1.28, 14.93], [-5.3, -1.28, 15.62], [-2.23, 1.28, 15.62], [-6.45, -2.58, 16.45], [-3.76, -0.0, 16.65], [-7.66, -1.71, 17.56], [-4.89, 1.71, 17.56], [-4.72, 4.28, 18.34], [-2.47, 0.87, 18.34], [-3.59, 2.58, 19.26], [-1.25, -0.0, 19.45], [-7.42, -1.29, 20.29], [-5.47, -3.86, 20.29], [-2.62, 1.29, 20.97], [-4.57, 3.86, 20.97], [-3.76, -0.0, 21.81], [-6.45, -2.58, 22.0], [-5.32, -4.28, 22.91], [-7.57, -0.87, 22.91], [-2.37, 1.7, 23.78], [-5.13, -1.73, 23.72], [-6.27, -0.01, 24.61], [-3.6, 2.59, 24.85], [-4.76, 1.3, 25.6], [-7.75, -1.32, 25.66], [-5.2, -1.22, 26.32], [-2.27, 1.3, 26.58], [-6.52, -2.37, 27.17], [-3.55, -0.25, 27.52], [-7.41, -1.14, 28.36], [-5.09, 1.12, 28.25], [-5.23, -1.09, 7.59], [-7.31, 1.11, 7.58], [-3.94, -2.57, 8.58], [-6.28, 0.01, 8.61], [-2.48, -1.24, 9.45], [-5.05, 1.25, 9.46], [-7.61, 1.31, 10.25], [-4.93, -1.31, 10.26], [-8.78, 0.0, 11.03], [-6.1, 2.58, 11.27], [-4.97, 0.86, 12.15], [-2.56, -0.86, 12.15], [-7.4, 1.71, 12.99], [-4.8, 3.44, 12.99], [-6.27, 0.0, 13.9], [-3.94, -2.58, 14.1], [-5.08, -3.87, 14.93], [-2.79, -1.28, 14.93], [-4.95, 3.87, 15.62], [-7.25, 1.28, 15.62], [-6.1, 2.58, 16.45], [-8.78, 0.0, 16.65], [-2.64, -1.71, 17.56], [-5.24, -3.44, 17.56], [-5.06, -0.87, 18.34], [-7.48, 0.87, 18.34], [-3.94, -2.58, 19.26], [-6.27, 0.0, 19.45], [-2.4, -1.29, 20.29], [-5.13, 1.29, 20.29], [-7.64, 1.29, 20.97], [-4.91, -1.29, 20.97], [-8.78, -0.0, 21.81], [-6.1, 2.58, 22.0], [-4.98, 0.87, 22.91], [-2.55, -0.87, 22.91], [-7.42, 1.72, 23.72], [-4.79, 3.47, 23.75], [-1.26, 0.01, 24.65], [-3.93, -2.58, 24.86], [-5.17, -3.82, 25.69], [-2.71, -1.33, 25.65], [-4.84, 3.78, 26.49], [-7.34, 1.21, 26.33], [-5.98, 2.32, 27.14], [-9.02, 0.19, 27.51], [-2.45, -1.97, 28.21], [-5.29, -3.06, 28.26], [-5.84, 3.18, 48.42], [-3.7, -0.16, 48.3], [-6.15, -4.24, 47.85], [-3.05, 3.03, 47.67], [-4.52, 4.4, 47.62], [-6.93, 1.91, 47.43], [-8.12, 0.63, 47.98], [-5.76, -1.55, 47.03], [-6.97, -2.86, 46.73], [-4.18, -0.3, 46.67], [-5.57, 1.11, 46.52], [-3.28, -2.17, 46.29], [-4.97, 4.19, 45.94], [-2.59, 0.54, 45.79], [-5.56, -3.55, 45.13], [-7.79, -2.05, 45.0], [-4.91, -0.86, 44.51], [-7.39, 1.0, 44.29], [-4.06, -2.74, 44.25], [-1.35, -0.06, 44.22], [-2.39, -1.48, 43.91], [-4.65, 1.84, 43.73], [-5.77, 0.47, 43.38], [-3.07, 3.12, 43.31], [-4.37, 4.52, 43.36], [-2.19, 1.17, 43.0], [-4.67, -2.8, 42.57], [-6.85, -1.27, 42.46], [-4.44, -0.2, 41.83], [-6.63, 1.33, 41.72], [-3.75, 2.51, 41.29], [-1.55, -0.8, 41.0], [-2.87, 0.59, 41.02], [-5.51, -1.95, 40.93], [-6.63, -3.29, 40.56], [-8.83, 0.04, 40.46], [-4.59, 3.84, 40.1], [-7.22, 1.31, 40.01], [-3.88, -2.46, 40.03], [-6.35, -0.62, 39.74], [-3.46, 0.56, 39.31], [-5.65, 2.1, 39.19], [-3.24, 3.16, 38.57], [-0.76, -0.45, 38.45], [-7.91, 0.73, 38.03], [-5.71, -2.59, 37.73], [-7.03, -1.2, 37.76], [-4.3, 1.42, 37.67], [-5.43, 0.08, 37.3], [-2.96, -1.75, 37.2], [-4.08, -3.09, 36.83], [-1.35, -0.48, 36.74], [-2.67, 0.91, 36.76], [-5.15, 2.75, 36.47], [-7.63, -1.22, 36.05], [-5.14, -4.84, 35.93], [-7.4, 1.38, 35.3], [-4.92, -2.23, 35.19], [-2.04, -1.05, 34.76], [-4.52, 0.77, 34.51], [-5.86, 2.19, 34.44], [-8.48, -0.36, 34.39], [-4.23, 3.44, 34.04], [-1.77, 1.63, 33.93], [-2.92, 0.28, 33.62], [-5.53, -2.31, 33.51], [-6.83, -0.89, 33.5], [-4.66, -4.18, 33.19], [-6.55, 2.2, 32.79], [-3.99, -1.44, 32.63], [-1.6, -0.33, 31.95], [-3.83, 1.19, 32.06], [-6.21, -2.87, 31.41], [-8.66, -1.0, 31.39], [-5.38, -4.77, 31.12], [-2.77, -2.02, 31.04], [-3.78, -3.48, 30.67], [-6.07, -0.21, 30.49], [-7.24, -1.63, 30.39], [-4.48, 1.14, 30.39], [-5.74, 2.58, 30.42], [-3.57, -0.62, 29.93], [-0.15, -0.11, 29.4], [-2.95, 1.98, 29.58]], "relaxed_positions_A": [[-4.89, 4.06, 7.59], [-2.29, 1.11, 7.58], [-3.59, 2.58, 8.58], [-1.26, 0.01, 8.61], [-7.49, -1.24, 9.45], [-5.4, -3.9, 9.46], [-2.59, 1.31, 10.25], [-4.59, 3.85, 10.26], [-3.76, 0.0, 11.03], [-6.45, -2.57, 11.27], [-5.32, -4.29, 12.15], [-7.57, -0.86, 12.15], [-2.38, 1.71, 12.99], [-5.15, -1.71, 12.99], [-1.25, 0.0, 13.9], [-3.59, 2.58, 14.1], [-4.74, 1.28, 14.93], [-7.81, -1.28, 14.93], [-5.3, -1.28, 15.62], [-2.23, 1.28, 15.62], [-6.45, -2.58, 16.45], [-3.76, 0.0, 16.65], [-7.66, -1.71, 17.56], [-4.89, 1.71, 17.56], [-4.72, 4.28, 18.34], [-2.47, 0.87, 18.34], [-3.59, 2.58, 19.26], [-1.25, 0.0, 19.45], [-7.42, -1.29, 20.29], [-5.47, -3.86, 20.29], [-2.62, 1.29, 20.97], [-4.57, 3.86, 20.97], [-3.76, 0.0, 21.81], [-6.45, -2.58, 22.0], [-5.32, -4.28, 22.91], [-7.57, -0.87, 22.91], [-2.36, 1.69, 23.75], [-5.14, -1.72, 23.69], [-6.27, -0.02, 24.6], [-3.6, 2.59, 24.81], [-4.76, 1.29, 25.57], [-7.76, -1.33, 25.64], [-5.22, -1.22, 26.29], [-2.27, 1.27, 26.54], [-6.54, -2.38, 27.14], [-3.58, -0.26, 27.44], [-7.4, -1.11, 28.32], [-5.06, 1.15, 28.19], [-5.23, -1.09, 7.59], [-7.31, 1.11, 7.58], [-3.94, -2.57, 8.58], [-6.28, 0.01, 8.61], [-2.48, -1.24, 9.45], [-5.05, 1.25, 9.46], [-7.61, 1.31, 10.25], [-4.93, -1.31, 10.26], [-8.78, 0.0, 11.03], [-6.1, 2.58, 11.27], [-4.97, 0.86, 12.15], [-2.56, -0.86, 12.15], [-7.4, 1.71, 12.99], [-4.8, 3.44, 12.99], [-6.27, 0.0, 13.9], [-3.94, -2.58, 14.1], [-5.08, -3.87, 14.93], [-2.79, -1.28, 14.93], [-4.95, 3.87, 15.62], [-7.25, 1.28, 15.62], [-6.1, 2.58, 16.45], [-8.78, 0.0, 16.65], [-2.64, -1.71, 17.56], [-5.24, -3.44, 17.56], [-5.06, -0.87, 18.34], [-7.48, 0.87, 18.34], [-3.94, -2.58, 19.26], [-6.27, 0.0, 19.45], [-2.4, -1.29, 20.29], [-5.13, 1.29, 20.29], [-7.64, 1.29, 20.97], [-4.91, -1.29, 20.97], [-8.78, 0.0, 21.81], [-6.1, 2.58, 22.0], [-4.98, 0.87, 22.91], [-2.55, -0.87, 22.91], [-7.41, 1.71, 23.69], [-4.81, 3.47, 23.72], [-1.26, -0.0, 24.63], [-3.94, -2.59, 24.81], [-5.16, -3.84, 25.65], [-2.72, -1.33, 25.62], [-4.85, 3.8, 26.45], [-7.33, 1.2, 26.3], [-5.99, 2.33, 27.1], [-9.0, 0.18, 27.43], [-2.46, -1.96, 28.17], [-5.28, -3.07, 28.2], [-5.83, 3.2, 48.35], [-3.69, -0.14, 48.23], [-6.15, -4.23, 47.78], [-3.04, 3.05, 47.6], [-4.51, 4.41, 47.55], [-6.92, 1.93, 47.35], [-8.11, 0.65, 47.91], [-5.75, -1.53, 46.96], [-6.96, -2.84, 46.66], [-4.17, -0.28, 46.6], [-5.56, 1.13, 46.45], [-3.27, -2.15, 46.21], [-4.96, 4.21, 45.87], [-2.58, 0.56, 45.72], [-5.55, -3.53, 45.06], [-7.78, -2.04, 44.93], [-4.9, -0.84, 44.44], [-7.38, 1.02, 44.22], [-4.05, -2.72, 44.18], [-1.34, -0.04, 44.15], [-2.38, -1.47, 43.84], [-4.64, 1.86, 43.66], [-5.76, 0.48, 43.31], [-3.06, 3.14, 43.24], [-4.36, 4.54, 43.29], [-2.18, 1.18, 42.93], [-4.66, -2.79, 42.5], [-6.84, -1.25, 42.38], [-4.43, -0.19, 41.76], [-6.62, 1.35, 41.65], [-3.74, 2.53, 41.22], [-1.54, -0.79, 40.93], [-2.86, 0.6, 40.95], [-5.5, -1.93, 40.86], [-6.62, -3.28, 40.49], [-8.82, 0.06, 40.39], [-4.58, 3.86, 40.02], [-7.21, 1.32, 39.94], [-3.87, -2.44, 39.96], [-6.34, -0.6, 39.67], [-3.46, 0.58, 39.24], [-5.64, 2.11, 39.12], [-3.23, 3.18, 38.5], [-0.75, -0.43, 38.38], [-7.9, 0.75, 37.95], [-5.7, -2.57, 37.66], [-7.02, -1.18, 37.69], [-4.29, 1.44, 37.6], [-5.42, 0.09, 37.23], [-2.95, -1.73, 37.13], [-4.07, -3.08, 36.76], [-1.34, -0.46, 36.67], [-2.66, 0.93, 36.69], [-5.14, 2.77, 36.4], [-7.62, -1.2, 35.97], [-5.13, -4.82, 35.86], [-7.4, 1.4, 35.23], [-4.91, -2.22, 35.12], [-2.03, -1.04, 34.69], [-4.51, 0.78, 34.45], [-5.85, 2.2, 34.37], [-8.46, -0.34, 34.31], [-4.21, 3.45, 33.98], [-1.76, 1.66, 33.87], [-2.9, 0.3, 33.55], [-5.51, -2.28, 33.43], [-6.81, -0.86, 33.43], [-4.65, -4.16, 33.13], [-6.52, 2.22, 32.72], [-3.97, -1.42, 32.57], [-1.59, -0.3, 31.88], [-3.82, 1.2, 32.0], [-6.19, -2.85, 31.36], [-8.64, -0.98, 31.39], [-5.35, -4.75, 31.07], [-2.75, -1.98, 30.96], [-3.76, -3.45, 30.62], [-6.05, -0.18, 30.43], [-7.24, -1.59, 30.36], [-4.47, 1.17, 30.32], [-5.72, 2.62, 30.35], [-3.56, -0.59, 29.84], [-0.07, -0.1, 29.35], [-2.92, 2.02, 29.54]], "largest_force_eV_per_A": 0.065}, "run_times": ["structure search with the learned potential PET-MAD and D3 (180 atoms): 398 s on 16 vCPUs (Intel Xeon).", "r²SCAN+rVV10 potentials and edges of a bulk crystal in our DFT code (12 atoms): 8 s on 16 vCPUs (AMD EPYC).", "HSE06 band edges of a bulk crystal in our DFT code (12 atoms): 42 s on 16 vCPUs (AMD EPYC).", "r²SCAN+rVV10 potentials and edges of a bulk crystal in our DFT code (14 atoms): 8 s on 16 vCPUs (Intel Xeon).", "HSE06 band edges of a bulk crystal in our DFT code (14 atoms): 19 s on 16 vCPUs (Intel Xeon).", "r²SCAN+rVV10 relaxation of a slab in our DFT code, 2 runs (96 to 180 atoms): 141 to 1,946 s each on 16 vCPUs (AMD EPYC, Intel Xeon).", "r²SCAN+rVV10 single point of a slab in our DFT code, 2 runs (96 to 180 atoms): 196 to 1,650 s each on 16 vCPUs (AMD EPYC, Intel Xeon).", "r²SCAN+rVV10 relaxation of a slab in our DFT code (84 atoms): 33 s on 16 vCPUs (AMD EPYC).", "r²SCAN+rVV10 single point of a slab in our DFT code (84 atoms): 43 s on 16 vCPUs (AMD EPYC)."]}